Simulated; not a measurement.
{"property": "migration barrier, by several methods", "host": "GaAs", "host_structure": "zinc-blende", "defect": "interstitial Ar", "charge": 0, "unpaired_electrons": 0, "definition": "The highest point of the lowest path that was found on which the guest can travel without end in at least one direction, counted from the defect's lowest form (a form is a relaxed local minimum), at a fixed charge and spin. As for diffusion in equilibrium, the path needn't pass through that form, though a guest that starts there has to get out of it first. The guest may take a host atom's site while that atom stays beside it (within 3.3 Å for the lowest form, unless the path has a lower one, and about 4.7 Å on the way, or 0.3 Å more in the larger cell). It leaves out the energy to form the defect, and any trapping at others. That path is r²SCAN's, for travel in all three dimensions. Only this charge was tried. It needn't be the stable one at a given Fermi level.", "in_every_method": "The structures are r²SCAN's, in fixed supercells on the host's r²SCAN lattice, and the other methods' values are at those. A method shares the doubts of those that it builds on. There is no zero-point, thermal or spin–orbit term, and the two functionals have no added dispersion term. The values are for supercells with no spin polarisation, and a state with opposite moments on two parts of the defect can be lower.", "check_against_measurements": "The measured barriers were of guests and vacancies, mostly in silicon, all under 2.1 eV, and none of a halogen. RPA+ and CCSD(T) came no nearer than r²SCAN. The search can miss a lower form or path, which no later method would mend, and a measured barrier can include trapping or be along a harder direction.", "methods": [{"method": "r²SCAN", "program": "dft", "how": "Plane-wave PAW DFT, on the host's r²SCAN lattice, with the supercell fixed and all atoms free. Forms were relaxed from many starts and joined by climbing-image elastic bands, in r²SCAN at 420 eV, in 64 sites with 2×2×2 k-points. The search then went on from its low forms and hops in 216 sites with one mean-value k-point. In all it took 59 relaxations and 39 bands in r²SCAN. r²SCAN's barrier is from single points on the deciding structures, at 520 eV with 2×2×2 k-points. Those runs were made earlier, and aren't among the times below.", "known_error": "It missed 20 measured barriers in covalent semiconductors by 0.11 eV on average (at worst 0.75 too low).", "barrier_eV": 1.03}, {"method": "HSE06", "program": "dft", "how": "r²SCAN's value, plus the change from r²SCAN to HSE06 in self-consistent single points, in 64 sites at 520 eV with 2×2×2 k-points.", "known_error": "It missed 20 measured barriers in covalent semiconductors by 0.14 eV on average (at worst 0.76 too low).", "barrier_eV": 1.07}, {"method": "RPA+ on r²SCAN's orbitals", "program": "dft", "how": "r²SCAN's value, plus the change from r²SCAN to exact exchange with random-phase correlation and a local short-range correction, evaluated once on r²SCAN's orbitals. That is for the whole cell of 64 sites at 500 eV, without the cores' correlation, at the one k-point (½, ½, 0).", "known_error": "It missed 19 measured barriers in covalent semiconductors by 0.11 eV on average (at worst 0.78 too low). Another k-point moved its change by up to 0.24 eV in a test with a small gap, and by 0.03 or less in four others.", "barrier_eV": 1.03, "each_run_with_its_scf": ["34.1 minutes on 32 vCPUs, with 25 GiB", "34.7 minutes on 32 vCPUs, with 25 GiB"]}, {"method": "RPA+ on HSE06's orbitals", "program": "dft", "how": "HSE06's value, plus the change from HSE06 to exact exchange with random-phase correlation and a local short-range correction, evaluated once on HSE06's orbitals. That is for the whole cell of 64 sites at 500 eV, without the cores' correlation, at the one k-point (½, ½, 0).", "known_error": "It missed 20 measured barriers in covalent semiconductors by 0.11 eV on average (at worst 0.77 too low). Other k-points moved its change by up to 0.05 eV in five hops in Si and Ge.", "barrier_eV": 1.05, "each_run_with_its_scf": ["42.6 minutes on 32 vCPUs, with 32 GiB", "40.9 minutes on 32 vCPUs, with 32 GiB"]}, {"method": "CCSD(T) embedded in RPA+", "program": "dft", "how": "The value in RPA+ on HSE06's orbitals, plus the change when coupled cluster with singles, doubles and perturbative triples replaces it for a region around the defect, in the same cell and at the same k-point. It keeps about 8 to 11 virtual natural orbitals for each occupied one, with an MP2 correction for more. The rest of the crystal stays in RPA+.", "known_error": "It missed 20 measured barriers in covalent semiconductors by 0.11 eV on average (at worst 0.73 too low). A larger region or more virtual orbitals moved it by up to 0.03 eV in five simple closed-shell hops.", "why_null": "It wasn't run, since a region of whole shells, with all the nearest neighbours of the atoms that change, would have over about 48 occupied orbitals, the limit that was set for these machines' memory.", "barrier_eV": null}], "structures": {"about": "r²SCAN's places in the smaller cell, in Å, of the atoms near the change, at the minimum and then at the saddle, where like atoms are paired by nearness. The saddle needn't lie beside the minimum, so the arrows needn't show a single hop, and an atom's periodic image may be nearer to the guest than the place that is shown.", "unit_cell_ang": [[5.667, 0.0, 0.0], [0.0, 5.667, 0.0], [0.0, 0.0, 5.667]], "supercell_ang": [[0.0, -11.334, 0.0], [-11.334, 0.0, 0.0], [0.0, 0.0, -11.334]], "atoms": ["Ar 0.00 0.00 0.00 → 0.55 0.14 -0.14", "Ga 1.52 1.52 -1.52 → 0.99 1.91 -1.91", "As 2.93 0.00 0.00 → 3.35 -0.48 0.48", "Ga 4.28 1.42 1.43 → 4.28 1.43 1.46", "Ga 4.28 -1.42 -1.42 → 4.28 -1.46 -1.43", "As 2.90 2.91 -2.90 → 2.92 2.87 -2.87", "Ga 1.52 -1.52 1.52 → 1.54 -1.63 1.63", "As 0.00 0.00 -2.93 → -0.12 0.02 -3.03", "As 0.00 2.94 0.00 → -0.12 3.04 -0.01", "Ga -1.52 -1.52 -1.52 → -1.46 -1.46 -1.45", "Ga -1.52 1.52 1.52 → -1.46 1.45 1.47", "As 0.00 -2.94 0.00 → 0.00 -2.88 0.04", "As -2.94 0.00 0.00 → -2.84 0.00 0.00", "As 0.00 0.00 2.94 → 0.00 -0.04 2.89"]}, "run_times": ["r²SCAN single point, in the DFT code, 2 runs (65 atoms): 31 to 39 s each on 16 vCPUs (AMD EPYC).", "HSE06 single point, in the DFT code, 2 runs (65 atoms): 169 s each on 16 vCPUs (AMD EPYC).", "RPA+ single point on r²SCAN's orbitals, in the DFT code, 2 runs (65 atoms): 2,047 to 2,082 s each on 32 vCPUs (AMD EPYC).", "RPA+ single point on HSE06's orbitals, in the DFT code, 2 runs (65 atoms): 2,457 to 2,556 s each on 32 vCPUs (AMD EPYC)."]}